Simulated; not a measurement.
{"material": "P-6m2 InSe(0001) on P4/nmm BaHI(001)", "family": "junctions of semiconductors and insulators", "design": {"substrate": "BaHI", "film": "InSe P-6m2", "fit": 1}, "method": "One abrupt interface between two stoichiometric slabs in vacuum, at 0 K, with the film strained to the substrate. Indices are on the axes of each space group's standard setting. Each crystal was relaxed beforehand in r²SCAN+rVV10 in VASP. The learned potential PET-MAD ranked its faces and endings, and with D3 chose the arrangement, and but for magnetic metals and some other magnets set the film's thinning and inner displacements and each slab's far face, which DFT holds as they are. r²SCAN+rVV10 in our DFT code (PAW, 480 eV, dipole correction) relaxed up to 6 Å on each side of the interface, and the same atoms of each slab alone, for up to three pairs of endings. The values are those of the pair with the highest work of separation less the cost of its two cuts, which is the potential's less what the bare slabs gain in DFT. Band edges are those of the unstrained bulk crystals in HSE06, plus any spin–orbit shift from r²SCAN in VASP, lined up by the atoms' potentials in each slab's middle, and followed to the interface along any field there.", "check_against_measurements": {"summary": "The valence offsets were compared with published measurements on 103 pairs, whatever face was measured, and the conduction offsets on 40, many of them derived from measured gaps. They were 0.91 and 0.93 eV off (root mean square). Half of the valence offsets were within 0.38 eV, but 19 missed by over 1 eV, and the worst by 3.9 eV. Sorted afterwards, those with a face that is said to be made neutral by a partly filled plane, or with a warning of a field, did no better than predicting no change, and those with a gap of over 6 eV were about 1.2 eV off. The work and the dipole are unchecked. About a fifth of the library was added after this comparison: most of its magnets, ordered alloys and semimetals, every crystal of over 24 atoms, and those with Pr, Nd or a noble gas.", "properties": {"valence offset": {"bar": "missed, with a mean error in a change of 0.92 eV, against a bar of 0.35 and 1.76 for predicting no change", "least_change_taken_as_resolved": "0.95 eV"}, "conduction offset": {"bar": "missed, with a mean error in a change of 0.70 eV, against a bar of 0.35 and 1.42 for predicting no change", "least_change_taken_as_resolved": "0.95 eV"}}}, "warnings": ["Nothing tests how far the two crystals would react in time, or whether this interface could be grown. Other faces, endings or oxygen contents can give very different values."], "substrate": {"formula": "BaHI", "space_group": "P4/nmm", "lattice_lengths_A": [4.715, 4.715, 7.7], "face": "(001)", "cells_in_the_ending": 1, "outer_planes_before_relaxing": "I, Ba at 1.3 Å, H₂ at 2.6 Å", "on_the_relaxed_bare_face": "each element's outermost atom lies at a depth of 0.0 Å for I, 1.4 Å for Ba and 2.7 Å for H", "hse06_gap_eV": 3.49, "r2scan_rvv10_gap_without_spin_orbit_coupling_eV": 3.06, "spin_orbit_coupling_included": true, "bare_ionisation_energy_eV": 6.09, "bare_electron_affinity_eV": 2.6}, "film": {"formula": "InSe", "space_group": "P-6m2", "lattice_lengths_A": [4.026, 4.026, 16.891], "face": "(0001)", "cells_in_the_ending": 1, "outer_planes_before_relaxing": "Se, In at 1.3 Å", "on_the_relaxed_bare_face": "each element's outermost atom lies at a depth of 0.0 Å for Se and 1.3 Å for In", "note": "The lattice lengths are the unstrained crystal's, and the bare levels the strained film's.", "hse06_gap_eV": 1.1, "r2scan_rvv10_gap_without_spin_orbit_coupling_eV": 0.79, "spin_orbit_coupling_included": true, "bare_ionisation_energy_eV": 5.62, "bare_electron_affinity_eV": 4.52}, "fit": "5 cells of InSe(0001) on 3 of BaHI(001), with [10-10] along [110], in 66.7 Å² and 134 atoms; the film is strained by −0.6% and −4.4% in the plane and +1.8% along its normal", "values": {"valence_offset_eV": 0.61, "conduction_offset_eV": -1.78, "work_of_separation_J_per_m2": 0.18, "shortest_distance_across_A": 3.78, "interface_dipole_eV": 0.14, "alignment": "straddling (type I), with the lower conduction edge in InSe and the higher valence edge in InSe"}, "standard_errors": {}, "definitions": {"valence_offset_eV": "The film's valence edge less the substrate's.", "conduction_offset_eV": "The film's conduction edge less the substrate's.", "work_of_separation_J_per_m2": "The energy to part the interface into two relaxed slabs, with the film still strained.", "shortest_distance_across_A": "The shortest distance between an atom of the substrate and one of the film.", "interface_dipole_eV": "How far joining raises the film's levels against the substrate's, from where a common vacuum level puts them."}, "search": ["the learned potential PET-MAD, with D3's dispersion, relaxed 32 placings, and has a work of separation of 0.21 J/m² for this one", "BaHI ends, before relaxing and in one cell of its face, in I, Ba at 1.3 Å, H₂ at 2.6 Å", "InSe ends, before relaxing and in one cell of its face, in Se, In at 1.3 Å"], "other_endings": [], "bonding": "shortest distance across 3.78 Å (Se–I, the film's atom first); contacts within 1.17 times their covalent radii and 0.7 Å of both atoms' shortest: none", "structure": {"cell_A": [[4.715, 4.715, 0.0], [-9.429, 4.715, 0.0], [0.0, 0.0, 69.12]], "symbols": "I Ba H H Ba I I Ba H H Ba I I Ba H H Ba I I Ba H H Ba I I Ba H H Ba I I Ba H H Ba I I Ba H H Ba I I Ba H H Ba I I Ba H H Ba I Se In In Se Se In In Se Se In In Se Se In In Se Se In In Se Se In In Se Se In In Se Se In In Se Se In In Se Se In In Se Se In In Se Se In In Se Se In In Se Se In In Se Se In In Se Se In In Se Se In In Se Se In In Se Se In In Se Se In In Se", "substrate_atoms": 54, "positions_from_the_learned_potential_A": [[-2.36, 4.71, 6.99], [-4.71, 7.07, 8.4], [-4.71, 4.71, 9.7], [-2.36, 7.07, 9.7], [-2.36, 4.72, 11.02], [-4.71, 7.07, 12.29], [-2.36, 4.71, 14.73], [-4.71, 7.07, 16.03], [-4.71, 4.71, 17.36], [-2.36, 7.07, 17.36], [-2.36, 4.71, 18.69], [-4.71, 7.07, 19.99], [-2.36, 4.71, 22.43], [-4.72, 7.07, 23.74], [-4.72, 4.72, 25.01], [-2.36, 7.07, 25.02], [-2.35, 4.73, 26.34], [-4.74, 7.05, 27.58], [-7.07, 4.71, 6.99], [-0.0, 2.36, 8.4], [-4.71, 9.43, 9.7], [2.35, 2.35, 9.7], [-7.08, 4.72, 11.02], [-0.0, 2.36, 12.29], [-7.07, 4.71, 14.73], [-0.0, 2.36, 16.03], [0.0, 0.0, 17.36], [2.36, 2.36, 17.36], [-7.07, 4.71, 18.69], [-0.0, 2.36, 19.99], [-7.07, 4.71, 22.43], [-0.0, 2.36, 23.74], [-4.72, 9.43, 25.02], [2.35, 2.35, 25.02], [-7.08, 4.71, 26.35], [0.0, 2.36, 27.58], [2.36, 4.71, 6.99], [-4.71, 2.36, 8.4], [0.0, 4.71, 9.7], [-2.36, 2.35, 9.7], [2.35, 4.72, 11.02], [-4.71, 2.36, 12.29], [2.36, 4.71, 14.73], [-4.71, 2.36, 16.03], [-0.0, 4.71, 17.36], [-2.36, 2.36, 17.36], [2.36, 4.71, 18.69], [-4.71, 2.36, 19.99], [2.36, 4.71, 22.43], [-4.71, 2.36, 23.74], [0.0, 4.72, 25.02], [-2.36, 2.36, 25.02], [2.36, 4.72, 26.35], [-4.69, 2.38, 27.58], [3.48, 4.41, 62.13], [0.37, 1.29, 60.81], [0.36, 1.3, 58.03], [3.48, 4.41, 56.71], [-1.88, 1.89, 53.53], [3.49, 4.43, 52.21], [3.49, 4.43, 49.43], [-1.88, 1.89, 48.11], [3.48, 4.42, 44.93], [0.36, 1.3, 43.61], [0.36, 1.3, 40.83], [3.48, 4.41, 39.51], [-1.88, 1.89, 36.33], [3.49, 4.43, 35.02], [3.49, 4.43, 32.24], [-1.9, 1.87, 30.89], [-4.06, 2.52, 62.13], [-2.46, 4.12, 60.81], [-2.47, 4.13, 58.03], [-4.06, 2.53, 56.71], [-4.71, 4.72, 53.53], [-4.05, 2.54, 52.21], [-4.05, 2.54, 49.43], [-4.7, 4.71, 48.11], [-4.07, 2.53, 44.93], [-2.47, 4.13, 43.61], [-2.47, 4.13, 40.83], [-4.06, 2.53, 39.51], [-4.71, 4.72, 36.33], [-4.05, 2.54, 35.01], [-4.07, 2.53, 32.22], [-4.71, 4.71, 30.88], [-0.29, 3.46, 62.13], [1.31, 5.06, 60.81], [1.3, 5.07, 58.03], [-0.29, 3.47, 56.71], [-0.93, 5.66, 53.53], [-0.28, 3.49, 52.21], [-0.28, 3.48, 49.43], [-0.93, 5.66, 48.11], [-0.29, 3.47, 44.93], [1.3, 5.07, 43.61], [1.3, 5.07, 40.83], [-0.29, 3.47, 39.51], [-0.93, 5.66, 36.33], [-0.28, 3.49, 35.01], [-0.29, 3.45, 32.23], [-0.96, 5.62, 30.9], [-6.89, 5.35, 62.13], [-5.29, 6.95, 60.81], [-5.3, 6.95, 58.03], [-6.89, 5.36, 56.71], [1.89, 2.83, 53.53], [-6.88, 5.37, 52.21], [-6.88, 5.37, 49.43], [1.9, 2.83, 48.11], [-6.89, 5.36, 44.93], [-5.3, 6.95, 43.61], [-5.3, 6.95, 40.83], [-6.89, 5.36, 39.51], [1.89, 2.83, 36.33], [-6.88, 5.38, 35.02], [-6.86, 5.38, 32.25], [1.91, 2.83, 30.9], [-3.12, 6.29, 62.13], [-6.24, 3.18, 60.81], [-6.24, 3.18, 58.03], [-3.12, 6.3, 56.71], [-3.76, 8.49, 53.53], [-3.11, 6.31, 52.21], [-3.11, 6.31, 49.43], [-3.76, 8.49, 48.11], [-3.12, 6.3, 44.93], [-6.24, 3.18, 43.61], [-6.24, 3.18, 40.83], [-3.12, 6.3, 39.51], [-3.76, 8.49, 36.33], [-3.11, 6.32, 35.02], [-3.13, 6.3, 32.23], [-3.75, 8.51, 30.92]], "relaxed_positions_A": [[-2.36, 4.71, 6.99], [-4.71, 7.07, 8.4], [-4.71, 4.71, 9.7], [-2.36, 7.07, 9.7], [-2.36, 4.72, 11.02], [-4.71, 7.07, 12.29], [-2.36, 4.71, 14.73], [-4.71, 7.07, 16.03], [-4.71, 4.71, 17.36], [-2.36, 7.07, 17.36], [-2.36, 4.71, 18.69], [-4.71, 7.07, 19.99], [-2.36, 4.71, 22.43], [-4.72, 7.07, 23.7], [-4.71, 4.72, 25.01], [-2.36, 7.07, 25.01], [-2.35, 4.72, 26.3], [-4.74, 7.05, 27.63], [-7.07, 4.71, 6.99], [-0.0, 2.36, 8.4], [-4.71, 9.43, 9.7], [2.35, 2.35, 9.7], [-7.08, 4.72, 11.02], [0.0, 2.36, 12.29], [-7.07, 4.71, 14.73], [0.0, 2.36, 16.03], [0.0, 0.0, 17.36], [2.36, 2.36, 17.36], [-7.07, 4.71, 18.69], [0.0, 2.36, 19.99], [-7.07, 4.71, 22.43], [0.0, 2.36, 23.7], [-4.72, 9.43, 25.01], [2.36, 2.35, 25.01], [-7.08, 4.71, 26.3], [0.0, 2.36, 27.62], [2.36, 4.71, 6.99], [-4.71, 2.36, 8.4], [0.0, 4.71, 9.7], [-2.36, 2.35, 9.7], [2.35, 4.72, 11.02], [-4.71, 2.36, 12.29], [2.36, 4.71, 14.73], [-4.71, 2.36, 16.03], [0.0, 4.71, 17.36], [-2.36, 2.36, 17.36], [2.36, 4.71, 18.69], [-4.71, 2.36, 19.99], [2.36, 4.71, 22.43], [-4.71, 2.36, 23.7], [0.0, 4.72, 25.01], [-2.35, 2.36, 25.01], [2.36, 4.72, 26.3], [-4.69, 2.38, 27.62], [3.48, 4.4, 62.17], [0.36, 1.28, 60.85], [0.36, 1.29, 58.06], [3.48, 4.41, 56.74], [-1.88, 1.88, 53.57], [3.49, 4.42, 52.25], [3.49, 4.42, 49.46], [-1.88, 1.88, 48.14], [3.48, 4.41, 44.97], [0.36, 1.29, 43.65], [0.36, 1.29, 40.86], [3.48, 4.41, 39.54], [-1.88, 1.88, 36.37], [3.49, 4.43, 35.05], [3.49, 4.43, 32.28], [-1.9, 1.87, 30.94], [-4.06, 2.51, 62.17], [-2.47, 4.11, 60.85], [-2.47, 4.12, 58.06], [-4.07, 2.52, 56.74], [-4.71, 4.71, 53.57], [-4.05, 2.54, 52.25], [-4.05, 2.53, 49.46], [-4.71, 4.71, 48.14], [-4.07, 2.53, 44.97], [-2.47, 4.12, 43.65], [-2.47, 4.12, 40.86], [-4.07, 2.52, 39.54], [-4.71, 4.71, 36.37], [-4.06, 2.54, 35.04], [-4.07, 2.53, 32.26], [-4.71, 4.71, 30.93], [-0.29, 3.46, 62.17], [1.31, 5.05, 60.85], [1.3, 5.06, 58.06], [-0.29, 3.46, 56.74], [-0.94, 5.66, 53.57], [-0.28, 3.48, 52.25], [-0.28, 3.48, 49.46], [-0.94, 5.65, 48.14], [-0.3, 3.47, 44.97], [1.3, 5.06, 43.65], [1.3, 5.06, 40.86], [-0.29, 3.46, 39.54], [-0.94, 5.66, 36.37], [-0.28, 3.48, 35.04], [-0.29, 3.46, 32.26], [-0.96, 5.63, 30.96], [-6.89, 5.34, 62.17], [-5.29, 6.94, 60.85], [-5.3, 6.95, 58.06], [-6.89, 5.35, 56.74], [1.89, 2.83, 53.57], [-6.88, 5.37, 52.25], [-6.88, 5.36, 49.46], [1.89, 2.82, 48.14], [-6.9, 5.35, 44.97], [-5.3, 6.95, 43.65], [-5.3, 6.95, 40.86], [-6.89, 5.35, 39.54], [1.89, 2.83, 36.37], [-6.88, 5.37, 35.05], [-6.86, 5.38, 32.28], [1.91, 2.83, 30.95], [-3.12, 6.29, 62.17], [-6.24, 3.17, 60.85], [-6.24, 3.18, 58.06], [-3.12, 6.29, 56.74], [-3.76, 8.48, 53.57], [-3.11, 6.31, 52.25], [-3.11, 6.31, 49.46], [-3.76, 8.48, 48.14], [-3.12, 6.3, 44.97], [-6.24, 3.18, 43.65], [-6.24, 3.18, 40.86], [-3.12, 6.29, 39.54], [-3.76, 8.48, 36.37], [-3.11, 6.31, 35.05], [-3.13, 6.31, 32.27], [-3.75, 8.51, 30.97]], "largest_force_eV_per_A": 0.058}, "run_times": ["structure search with the learned potential PET-MAD and D3 (134 atoms): 151 s on 16 vCPUs (AMD EPYC).", "r²SCAN+rVV10 potentials and edges of a bulk crystal in our DFT code, 2 runs (6 to 8 atoms): 5 to 7 s each on 16 vCPUs (AMD EPYC, Intel Xeon).", "HSE06 band edges of a bulk crystal in our DFT code, 2 runs (6 to 8 atoms): 8 to 10 s each on 16 vCPUs (AMD EPYC).", "r²SCAN+rVV10 relaxation of a slab in our DFT code, 3 runs (54 to 134 atoms): 81 to 421 s each on 16 vCPUs (AMD EPYC, Intel Xeon).", "r²SCAN+rVV10 single point of a slab in our DFT code, 3 runs (54 to 134 atoms): 23 to 155 s each on 16 vCPUs (AMD EPYC)."]}